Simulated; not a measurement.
{"material": "P4/nmm HfSiS(001) on P-31m PbSb₂O₆(10-12)", "family": "metals on semiconductors and insulators", "design": {"substrate": "PbSb2O6", "film": "HfSiS", "fit": 1}, "method": "One abrupt interface between two stoichiometric slabs in vacuum, at 0 K, with the film strained to the substrate. Indices are on the axes of each space group's standard setting. Each crystal was relaxed beforehand in r²SCAN+rVV10 in VASP. The learned potential PET-MAD ranked its faces and endings, and with D3 chose the arrangement, and but for magnetic metals and some other magnets set the film's thinning and inner displacements and each slab's far face, which DFT holds as they are. r²SCAN+rVV10 in our DFT code (PAW, 480 eV, dipole correction) relaxed up to 6 Å on each side of the interface, and the same atoms of each slab alone, for up to three pairs of endings. The values are those of the pair with the highest work of separation less the cost of its two cuts, which is the potential's less what the bare slabs gain in DFT. Band edges are those of the unstrained bulk crystals in HSE06, plus any spin–orbit shift from r²SCAN in VASP, lined up by the atoms' potentials in each slab's middle, and followed to the interface along any field there.", "check_against_measurements": {"summary": "The barriers were compared with published measurements on 249 pairs, whatever face was measured and with a pair's two barriers related by its measured gap, and were 0.45 eV off for electrons and 0.53 for holes (root mean square), with the largest misses on wide gaps. Their differences between two substrates under one metal beat predicting none, though for electrons only narrowly without the gaps of over 5 eV, but those between two metals on one substrate didn't: they were 0.44 eV off against 0.38, though 70% of those measured at 0.2 eV or more had the right sign. The works were compared with those of 62 pairs, mostly from liquid drops on ceramics or glass and then raised by 28% (the median by which the solid metals' calculated surface energies exceed their liquids' measured surface tensions), and were 0.76 J/m² too high on average, most of all on nitrides, SiC and diamond, and their differences were worse than predicting none (1.04 against 0.54 J/m²). The dipole is unchecked. Where two metals' barriers were calculated to differ by 0.65 eV or more, the measured difference was typically a third of that, so a ranking of metals is the calculation's, and may not hold in real contacts. The 25 electron barriers that were calculated at 0.6 eV or less, with 1.5 eV or more for holes, were 0.5 eV too low on average. About a fifth of the library was added after this comparison: most of its magnets, ordered alloys and semimetals, every crystal of over 24 atoms, and those with Pr, Nd or a noble gas. Eleven electron barriers with those metals, seven of them Cr's, were then 0.77 eV off, or 0.43 without Cr on BN, which was 2.2 eV too low. Three more were stopped unfinished.", "properties": {"electron barrier": {"bar": "missed, with an error in a change of substrate of 0.63 eV, against a bar of 0.40 and 1.31 for predicting no change", "least_change_taken_as_resolved": "0.65 eV"}, "hole barrier": {"bar": "missed, with an error in a change of substrate of 0.80 eV, against a bar of 0.40 and 1.71 for predicting no change", "least_change_taken_as_resolved": "0.8 eV"}}, "failed": {"a barrier's change between two metals on one substrate": "an error of 0.44 eV, against a bar of 0.40 and 0.38 for predicting no change", "work of separation": "an error in a change of 1.04 J/m², against a bar of 0.45 and 0.54 for predicting no change"}}, "known_limit": "Against measurements of liquid metals on crystals with a gap, this method's works of separation did worse than predicting no change. They are those of ideal, clean faces, and can be many times the measured ones, above all on diamond, SiC and nitrides.", "warnings": ["Nothing tests how far the two crystals would react in time, or whether this interface could be grown. Other faces, endings or oxygen contents can give very different values."], "caution": "Some of these results are doubtful; see the notes after them.", "substrate": {"formula": "PbSb2O6", "space_group": "P-31m", "lattice_lengths_A": [5.313, 5.313, 5.35], "face": "(10-12)", "cells_in_the_ending": 1, "outer_planes_before_relaxing": "SbO, O at 0.5 Å, PbO₂ at 1.0 Å, SbO at 1.6 Å", "on_the_relaxed_bare_face": "each element's outermost atom lies at a depth of 0.0 Å for O, 0.7 Å for Sb and 1.1 Å for Pb", "hse06_gap_eV": 3.21, "r2scan_rvv10_gap_without_spin_orbit_coupling_eV": 2.53, "spin_orbit_coupling_included": true, "bare_ionisation_energy_eV": 7.37, "bare_electron_affinity_eV": 4.16}, "film": {"formula": "HfSiS", "space_group": "P4/nmm", "lattice_lengths_A": [3.515, 3.515, 7.999], "face": "(001)", "cells_in_the_ending": 1, "outer_planes_before_relaxing": "S, Hf at 0.9 Å", "on_the_relaxed_bare_face": "each element's outermost atom lies at a depth of 0.0 Å for S, 1.0 Å for Hf and 3.1 Å for Si", "note": "The lattice lengths are the unstrained crystal's, and the bare levels the strained film's.", "bare_work_function_eV": 4.74}, "fit": "9 cells of HfSiS(001) on 2 of PbSb₂O₆(10-12), with [010] along [1-210], in 113.1 Å² and 252 atoms; the film is strained by +0.9% and +0.8% in the plane and −0.4% along its normal", "values": {"electron_barrier_eV": 0.52, "hole_barrier_eV": 2.69, "work_of_separation_J_per_m2": 0.64, "shortest_distance_across_A": 2.12, "interface_dipole_eV": 0.06}, "standard_errors": {}, "definitions": {"electron_barrier_eV": "The substrate's conduction edge less the Fermi level.", "hole_barrier_eV": "The Fermi level less the substrate's valence edge.", "work_of_separation_J_per_m2": "The energy to part the interface into two relaxed slabs, with the film still strained.", "shortest_distance_across_A": "The shortest distance between an atom of the substrate and one of the film.", "interface_dipole_eV": "How far joining raises the film's levels against the substrate's, from where a common vacuum level puts them."}, "search": ["the learned potential PET-MAD, with D3's dispersion, relaxed 32 placings, and has a work of separation of 0.76 J/m² for this one", "PbSb₂O₆ ends, before relaxing and in one cell of its face, in SbO, O at 0.5 Å, PbO₂ at 1.0 Å, SbO at 1.6 Å", "HfSiS ends, before relaxing and in one cell of its face, in S, Hf at 0.9 Å"], "other_endings": [], "bonding": "shortest distance across 2.12 Å (Hf–O, the film's atom first); contacts within 1.17 times their covalent radii and 0.7 Å of both atoms' shortest: Hf–O 2.7 per nm² at 2.12–2.54 Å, S–Sb 1.8 per nm² at 2.52–2.63 Å", "structure": {"cell_A": [[10.627, 0.0, 0.0], [0.0, 10.645, 0.0], [0.0, 0.0, 48.0]], "symbols": "O Sb O O Pb O O Sb O O Sb O O Pb O O Sb O O Sb O O Pb O O Sb O O Sb O O Pb O O Sb O O Sb O O Pb O O Sb O O Sb O O Pb O O Sb O O Sb O O Pb O O Sb O O Sb O O Pb O O Sb O O Sb O O Pb O O Sb O O Sb O O Pb O O Sb O O Sb O O Pb O O Sb O O Sb O O Pb O O Sb O O Sb O O Pb O O Sb O O Sb O O Pb O O Sb O O Sb O O Pb O O Sb O O Sb O O Pb O O Sb O S Hf Si Si Hf S S Hf Si Si Hf S S Hf Si Si Hf S S Hf Si Si Hf S S Hf Si Si Hf S S Hf Si Si Hf S S Hf Si Si Hf S S Hf Si Si Hf S S Hf Si Si Hf S S Hf Si Si Hf S S Hf Si Si Hf S S Hf Si Si Hf S S Hf Si Si Hf S S Hf Si Si Hf S S Hf Si Si Hf S S Hf Si Si Hf S S Hf Si Si Hf S S Hf Si Si Hf S", "substrate_atoms": 144, "positions_from_the_learned_potential_A": [[3.21, 9.74, 6.88], [2.95, 7.93, 7.56], [2.01, 6.44, 6.96], [1.05, 0.9, 7.69], [2.6, 4.23, 8.02], [4.58, 7.27, 8.16], [3.68, 1.87, 8.26], [2.65, 0.14, 8.52], [2.05, 8.88, 9.01], [0.67, 3.4, 9.16], [0.03, 1.46, 9.28], [4.32, 10.42, 9.58], [3.61, 4.77, 10.09], [10.62, 8.17, 10.18], [1.68, 0.77, 10.18], [1.01, 5.77, 10.65], [5.31, 4.08, 10.95], [4.68, 2.21, 11.03], [3.29, 7.26, 11.55], [2.64, 5.4, 11.75], [1.64, 3.7, 12.02], [1.01, 8.79, 12.43], [2.66, 1.4, 12.51], [4.31, 4.66, 12.59], [3.66, 9.75, 12.99], [2.66, 8.05, 13.28], [2.02, 6.17, 13.46], [0.64, 0.61, 13.86], [0.0, 9.37, 14.05], [4.31, 7.68, 14.34], [3.66, 2.12, 14.74], [0.0, 5.38, 14.82], [1.65, 8.63, 14.9], [1.01, 3.08, 15.3], [5.31, 1.38, 15.59], [4.67, 10.14, 15.78], [3.3, 4.59, 16.18], [2.66, 2.71, 16.36], [1.65, 1.01, 16.65], [1.01, 6.1, 17.05], [2.66, 9.36, 17.13], [4.31, 1.97, 17.21], [3.66, 7.06, 17.61], [2.66, 5.36, 17.9], [2.02, 3.48, 18.09], [0.64, 8.57, 18.49], [0.0, 6.69, 18.67], [4.31, 4.99, 18.97], [3.66, 10.08, 19.37], [0.0, 2.69, 19.44], [1.65, 5.95, 19.52], [1.02, 0.4, 19.95], [5.32, 9.32, 20.19], [4.7, 7.46, 20.42], [3.35, 1.88, 20.97], [2.66, 0.01, 21.0], [1.64, 8.96, 21.31], [1.14, 3.4, 21.76], [2.69, 6.51, 21.71], [4.36, 9.96, 21.85], [3.72, 4.31, 22.63], [2.7, 2.61, 22.72], [2.01, 0.69, 22.8], [0.83, 5.82, 23.23], [0.07, 3.93, 23.35], [4.42, 2.12, 23.72], [3.28, 7.39, 23.75], [10.62, 10.58, 23.85], [1.61, 3.1, 24.29], [1.12, 7.9, 25.67], [4.53, 6.53, 24.81], [4.73, 4.61, 25.4], [8.52, 9.74, 6.88], [8.26, 7.93, 7.56], [7.32, 6.44, 6.96], [6.36, 0.9, 7.69], [7.91, 4.23, 8.02], [9.89, 7.27, 8.16], [8.99, 1.87, 8.26], [7.97, 0.14, 8.52], [7.37, 8.88, 9.01], [5.98, 3.4, 9.16], [5.34, 1.46, 9.28], [9.63, 10.42, 9.58], [8.92, 4.77, 10.09], [5.3, 8.17, 10.18], [6.99, 0.77, 10.18], [6.32, 5.77, 10.65], [10.63, 4.08, 10.95], [10.0, 2.21, 11.03], [8.6, 7.26, 11.55], [7.95, 5.4, 11.75], [6.95, 3.7, 12.02], [6.32, 8.79, 12.43], [7.97, 1.4, 12.51], [9.62, 4.66, 12.59], [8.98, 9.75, 12.99], [7.97, 8.05, 13.28], [7.33, 6.17, 13.46], [5.95, 0.61, 13.86], [5.31, 9.37, 14.05], [9.62, 7.68, 14.34], [8.98, 2.12, 14.74], [5.31, 5.38, 14.82], [6.96, 8.63, 14.9], [6.32, 3.08, 15.3], [10.63, 1.38, 15.59], [9.99, 10.14, 15.78], [8.61, 4.59, 16.18], [7.97, 2.71, 16.36], [6.96, 1.01, 16.65], [6.32, 6.1, 17.05], [7.97, 9.36, 17.13], [9.62, 1.97, 17.21], [8.98, 7.06, 17.61], [7.97, 5.36, 17.9], [7.33, 3.48, 18.09], [5.95, 8.57, 18.49], [5.31, 6.69, 18.67], [9.62, 4.99, 18.97], [8.98, 10.08, 19.37], [5.31, 2.69, 19.44], [6.96, 5.95, 19.52], [6.31, 0.38, 19.91], [0.02, 9.34, 20.2], [9.95, 7.48, 20.42], [8.54, 1.91, 20.81], [7.95, 0.03, 20.96], [6.97, 8.97, 21.31], [6.32, 3.46, 21.82], [8.05, 6.69, 21.86], [9.65, 10.02, 21.83], [9.08, 4.31, 22.23], [8.0, 2.67, 22.56], [7.27, 0.76, 22.72], [5.85, 5.88, 23.47], [5.43, 3.91, 23.56], [9.69, 2.15, 23.5], [9.26, 7.77, 23.92], [5.35, 10.61, 23.87], [7.11, 3.17, 24.26], [5.12, 8.04, 25.79], [10.53, 6.69, 24.75], [9.87, 4.8, 24.91], [4.89, 4.51, 41.12], [6.66, 6.29, 40.15], [4.89, 6.29, 38.04], [6.66, 4.51, 38.04], [4.89, 4.51, 35.92], [6.66, 6.29, 35.04], [4.89, 4.51, 33.11], [6.66, 6.29, 32.23], [4.89, 6.29, 30.07], [6.65, 4.51, 30.11], [4.91, 4.46, 27.89], [6.81, 6.21, 27.08], [8.43, 4.51, 41.12], [10.2, 6.29, 40.15], [8.43, 6.29, 38.04], [10.2, 4.51, 38.04], [8.43, 4.51, 35.92], [10.2, 6.29, 35.04], [8.43, 4.51, 33.11], [10.2, 6.29, 32.23], [8.43, 6.28, 30.12], [10.2, 4.51, 30.12], [8.42, 4.44, 28.02], [10.11, 6.27, 27.24], [1.35, 4.51, 41.12], [3.12, 6.29, 40.15], [1.35, 6.29, 38.04], [3.12, 4.51, 38.04], [1.35, 4.51, 35.92], [3.12, 6.29, 35.04], [1.35, 4.51, 33.11], [3.12, 6.29, 32.23], [1.35, 6.3, 30.07], [3.13, 4.51, 30.1], [1.35, 4.43, 28.02], [3.09, 6.22, 27.04], [4.89, 0.96, 41.12], [6.66, 2.74, 40.15], [4.89, 2.74, 38.04], [6.66, 0.97, 38.04], [4.89, 0.96, 35.92], [6.66, 2.74, 35.04], [4.89, 0.96, 33.11], [6.66, 2.74, 32.23], [4.88, 2.74, 30.11], [6.65, 0.96, 30.14], [4.88, 0.98, 28.03], [6.66, 2.68, 27.09], [8.43, 0.96, 41.12], [10.2, 2.74, 40.15], [8.43, 2.74, 38.04], [10.2, 0.97, 38.04], [8.43, 0.96, 35.92], [10.2, 2.74, 35.04], [8.43, 0.96, 33.11], [10.2, 2.74, 32.23], [8.43, 2.73, 30.15], [10.2, 0.96, 30.14], [8.43, 1.0, 28.05], [10.22, 2.7, 27.07], [1.35, 0.96, 41.12], [3.12, 2.74, 40.15], [1.35, 2.74, 38.04], [3.12, 0.97, 38.04], [1.35, 0.96, 35.92], [3.12, 2.74, 35.04], [1.35, 0.96, 33.11], [3.12, 2.74, 32.23], [1.35, 2.73, 30.13], [3.11, 0.96, 30.13], [1.35, 0.97, 28.03], [3.09, 2.69, 27.07], [4.89, 8.06, 41.12], [6.66, 9.84, 40.15], [4.89, 9.83, 38.04], [6.66, 8.06, 38.04], [4.89, 8.06, 35.92], [6.66, 9.83, 35.04], [4.89, 8.06, 33.11], [6.66, 9.83, 32.23], [4.89, 9.83, 30.1], [6.65, 8.07, 30.11], [4.94, 8.1, 27.85], [6.74, 9.94, 27.05], [8.43, 8.06, 41.12], [10.2, 9.84, 40.15], [8.43, 9.83, 38.04], [10.2, 8.06, 38.04], [8.43, 8.06, 35.92], [10.2, 9.83, 35.04], [8.43, 8.06, 33.11], [10.2, 9.83, 32.23], [8.43, 9.85, 30.14], [10.21, 8.07, 30.09], [8.39, 8.1, 28.04], [10.11, 9.92, 27.05], [1.35, 8.06, 41.12], [3.12, 9.84, 40.15], [1.35, 9.83, 38.04], [3.12, 8.06, 38.04], [1.35, 8.06, 35.92], [3.12, 9.83, 35.04], [1.35, 8.06, 33.11], [3.12, 9.83, 32.23], [1.35, 9.83, 30.09], [3.12, 8.07, 30.06], [1.34, 8.11, 27.76], [3.1, 9.96, 26.97]], "relaxed_positions_A": [[3.21, 9.74, 6.88], [2.95, 7.93, 7.56], [2.01, 6.44, 6.96], [1.05, 0.9, 7.69], [2.6, 4.23, 8.02], [4.58, 7.27, 8.16], [3.68, 1.87, 8.26], [2.65, 0.14, 8.52], [2.05, 8.88, 9.01], [0.67, 3.4, 9.16], [0.03, 1.46, 9.28], [4.32, 10.42, 9.58], [3.61, 4.77, 10.09], [10.62, 8.17, 10.18], [1.68, 0.77, 10.18], [1.01, 5.77, 10.65], [5.31, 4.08, 10.95], [4.68, 2.21, 11.03], [3.29, 7.26, 11.55], [2.64, 5.4, 11.75], [1.64, 3.7, 12.02], [1.01, 8.79, 12.43], [2.66, 1.4, 12.51], [4.31, 4.66, 12.59], [3.66, 9.75, 12.99], [2.66, 8.05, 13.28], [2.02, 6.17, 13.46], [0.64, 0.61, 13.86], [0.0, 9.37, 14.05], [4.31, 7.68, 14.34], [3.66, 2.12, 14.74], [0.0, 5.38, 14.82], [1.65, 8.63, 14.9], [1.01, 3.08, 15.3], [5.31, 1.38, 15.59], [4.67, 10.14, 15.78], [3.3, 4.59, 16.18], [2.66, 2.71, 16.36], [1.65, 1.01, 16.65], [1.01, 6.1, 17.05], [2.66, 9.36, 17.13], [4.31, 1.97, 17.21], [3.66, 7.06, 17.61], [2.66, 5.36, 17.9], [2.02, 3.48, 18.09], [0.64, 8.57, 18.49], [0.0, 6.69, 18.67], [4.31, 4.99, 18.97], [3.66, 10.08, 19.37], [0.0, 2.69, 19.44], [1.65, 5.95, 19.52], [1.02, 0.4, 19.93], [5.32, 9.32, 20.2], [4.69, 7.47, 20.4], [3.34, 1.88, 20.9], [2.66, 0.01, 20.99], [1.64, 8.97, 21.31], [1.13, 3.4, 21.69], [2.69, 6.52, 21.73], [4.34, 9.96, 21.84], [3.73, 4.32, 22.5], [2.71, 2.63, 22.65], [2.04, 0.72, 22.77], [0.84, 5.83, 23.19], [0.06, 3.94, 23.29], [4.42, 2.16, 23.64], [3.37, 7.43, 23.65], [10.65, 10.59, 23.87], [1.61, 3.13, 24.2], [1.12, 7.95, 25.52], [4.57, 6.57, 24.77], [4.73, 4.62, 25.27], [8.52, 9.74, 6.88], [8.26, 7.93, 7.56], [7.32, 6.44, 6.96], [6.36, 0.9, 7.69], [7.91, 4.23, 8.02], [9.89, 7.27, 8.16], [8.99, 1.87, 8.26], [7.97, 0.14, 8.52], [7.37, 8.88, 9.01], [5.98, 3.4, 9.16], [5.34, 1.46, 9.28], [9.63, 10.42, 9.58], [8.92, 4.77, 10.09], [5.3, 8.17, 10.18], [6.99, 0.77, 10.18], [6.32, 5.77, 10.65], [10.63, 4.08, 10.95], [10.0, 2.21, 11.03], [8.6, 7.26, 11.55], [7.95, 5.4, 11.75], [6.95, 3.7, 12.02], [6.32, 8.79, 12.43], [7.97, 1.4, 12.51], [9.62, 4.66, 12.59], [8.98, 9.75, 12.99], [7.97, 8.05, 13.28], [7.33, 6.17, 13.46], [5.95, 0.61, 13.86], [5.31, 9.37, 14.05], [9.62, 7.68, 14.34], [8.98, 2.12, 14.74], [5.31, 5.38, 14.82], [6.96, 8.63, 14.9], [6.32, 3.08, 15.3], [10.63, 1.38, 15.59], [9.99, 10.14, 15.78], [8.61, 4.59, 16.18], [7.97, 2.71, 16.36], [6.96, 1.01, 16.65], [6.32, 6.1, 17.05], [7.97, 9.36, 17.13], [9.62, 1.97, 17.21], [8.98, 7.06, 17.61], [7.97, 5.36, 17.9], [7.33, 3.48, 18.09], [5.95, 8.57, 18.49], [5.31, 6.69, 18.67], [9.62, 4.99, 18.97], [8.98, 10.08, 19.37], [5.31, 2.69, 19.44], [6.96, 5.95, 19.52], [6.31, 0.37, 19.9], [0.01, 9.33, 20.21], [9.96, 7.47, 20.41], [8.55, 1.9, 20.76], [7.95, 0.03, 20.96], [6.97, 8.98, 21.31], [6.32, 3.46, 21.74], [8.04, 6.7, 21.97], [9.64, 10.0, 21.82], [9.09, 4.32, 22.14], [8.0, 2.69, 22.5], [7.28, 0.78, 22.7], [5.85, 5.91, 23.38], [5.43, 3.94, 23.48], [9.69, 2.17, 23.44], [9.25, 7.72, 23.8], [5.32, 10.6, 23.92], [7.1, 3.23, 24.16], [5.2, 8.12, 25.65], [10.53, 6.69, 24.71], [9.82, 4.82, 24.81], [4.92, 4.55, 41.04], [6.69, 6.33, 40.07], [4.92, 6.33, 37.96], [6.69, 4.55, 37.96], [4.92, 4.55, 35.84], [6.69, 6.32, 34.96], [4.92, 4.55, 33.03], [6.69, 6.32, 32.15], [4.92, 6.33, 29.97], [6.68, 4.55, 30.01], [4.94, 4.5, 27.8], [6.83, 6.24, 26.97], [8.46, 4.55, 41.04], [10.24, 6.33, 40.07], [8.46, 6.33, 37.96], [10.23, 4.55, 37.96], [8.46, 4.55, 35.84], [10.24, 6.32, 34.96], [8.47, 4.55, 33.03], [10.24, 6.32, 32.15], [8.46, 6.32, 30.03], [10.24, 4.55, 30.03], [8.44, 4.47, 27.92], [10.15, 6.29, 27.16], [1.38, 4.55, 41.04], [3.15, 6.33, 40.07], [1.38, 6.33, 37.96], [3.15, 4.55, 37.96], [1.38, 4.55, 35.84], [3.15, 6.32, 34.96], [1.38, 4.55, 33.03], [3.15, 6.32, 32.15], [1.39, 6.34, 29.97], [3.17, 4.55, 30.0], [1.39, 4.45, 27.92], [3.13, 6.27, 26.96], [4.92, 1.0, 41.04], [6.69, 2.78, 40.07], [4.92, 2.78, 37.96], [6.69, 1.0, 37.96], [4.92, 1.0, 35.84], [6.69, 2.78, 34.96], [4.92, 1.0, 33.03], [6.69, 2.78, 32.15], [4.92, 2.78, 30.02], [6.68, 1.0, 30.05], [4.91, 1.02, 27.93], [6.69, 2.7, 26.99], [8.46, 1.0, 41.04], [10.24, 2.78, 40.07], [8.46, 2.78, 37.96], [10.23, 1.0, 37.96], [8.46, 1.0, 35.84], [10.24, 2.78, 34.96], [8.47, 1.0, 33.03], [10.24, 2.78, 32.15], [8.46, 2.77, 30.05], [10.24, 1.0, 30.05], [8.46, 1.03, 27.96], [10.25, 2.72, 26.97], [1.38, 1.0, 41.04], [3.15, 2.78, 40.07], [1.38, 2.78, 37.96], [3.15, 1.0, 37.96], [1.38, 1.0, 35.84], [3.15, 2.78, 34.96], [1.38, 1.0, 33.03], [3.15, 2.78, 32.15], [1.38, 2.77, 30.04], [3.15, 0.99, 30.04], [1.38, 1.01, 27.93], [3.12, 2.72, 26.97], [4.92, 8.1, 41.04], [6.69, 9.87, 40.07], [4.92, 9.87, 37.96], [6.69, 8.1, 37.96], [4.92, 8.1, 35.84], [6.69, 9.87, 34.96], [4.92, 8.1, 33.03], [6.69, 9.87, 32.15], [4.92, 9.87, 30.01], [6.68, 8.1, 30.01], [4.98, 8.15, 27.76], [6.77, 9.99, 26.94], [8.46, 8.1, 41.04], [10.24, 9.87, 40.07], [8.46, 9.87, 37.96], [10.23, 8.1, 37.96], [8.46, 8.1, 35.84], [10.24, 9.87, 34.96], [8.47, 8.1, 33.03], [10.24, 9.87, 32.15], [8.46, 9.88, 30.04], [10.25, 8.11, 29.99], [8.42, 8.15, 27.94], [10.14, 9.96, 26.95], [1.38, 8.1, 41.04], [3.15, 9.87, 40.07], [1.38, 9.87, 37.96], [3.15, 8.1, 37.96], [1.38, 8.1, 35.84], [3.15, 9.87, 34.96], [1.38, 8.1, 33.03], [3.15, 9.87, 32.15], [1.38, 9.86, 30.0], [3.15, 8.1, 29.95], [1.36, 8.15, 27.67], [3.14, 10.01, 26.85]], "largest_force_eV_per_A": 0.065}, "notes_on_the_results": {"warnings": ["HfSiS has few states at its Fermi level, which its faces, strain or doping can therefore move, and it's calculated without spin–orbit coupling.", "The joined cell has rearranged, moving an atom of O in PbSb₂O₆ by 1.6 Å, and another search could end elsewhere."]}, "run_times": ["structure search with the learned potential PET-MAD and D3 (252 atoms): 742 s on 16 vCPUs (AMD EPYC).", "r²SCAN+rVV10 potentials and edges of a bulk crystal in our DFT code (9 atoms): 5 s on 16 vCPUs (AMD EPYC).", "HSE06 band edges of a bulk crystal in our DFT code (9 atoms): 10 s on 16 vCPUs (AMD EPYC).", "r²SCAN+rVV10 relaxation of a slab in our DFT code, 3 runs (108 to 252 atoms): 65 to 2,207 s each on 16 vCPUs (Intel Xeon).", "r²SCAN+rVV10 single point of a slab in our DFT code (252 atoms): 560 s on 60 vCPUs (Intel Xeon).", "r²SCAN+rVV10 single point of a slab in our DFT code, 2 runs (108 to 144 atoms): 111 to 314 s each on 16 vCPUs (Intel Xeon)."]}